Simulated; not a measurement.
{"formula": "Ti5Ru6Zn", "space_group": "Immm", "property": "plasma frequency and Fermi velocity", "method": {"name": "r²SCAN", "program": "The DFT code and BoltzTraP2 26.3.1", "known_error": "In our tests on 28 metals, its plasma frequencies missed the measured ones by 13% in the median and were mostly too high, most of all in the magnets Fe and FeSn, at 1.7 and 2.6 times the measured."}, "notes": ["BoltzTraP2 interpolated the bands from 484 irreducible k-points. The sums over the Fermi surface are at 300 K, without spin–orbit coupling. The plasma frequency is Drude's, unscreened. All electrons are taken to have one mean free path λ, which isn't calculated. Correlations that make electrons heavier are left out."], "structure": {"cell": {"a": 4.316, "b": 6.129, "c": 12.885}, "sites": [["Ti", "2a", 0, 0, 0], ["Ti", "4i", 0, 0, 0.3412], ["Ti", "4j", 0.5, 0, 0.1686], ["Ru", "4h", 0, 0.2575, 0.5], ["Ru", "8l", 0, 0.2474, 0.1686], ["Zn", "2d", 0.5, 0, 0.5]], "relaxed_in": "r²SCAN", "starting_structure": "a guess, made by putting other elements into another crystal's structure, and relaxing or resizing it with learned potentials"}, "values": {"plasma_frequency_eV": 3.93, "rms_fermi_velocity_1e5_m_per_s": 4.17, "resistivity_times_mean_free_path_1e-16_ohm_m2": 15.0, "lowest_plasma_frequency_eV": 3.59, "highest_plasma_frequency_eV": 4.43, "resistivity_times_mean_free_path_along_best_axis_1e-16_ohm_m2": 12.6, "resistivity_times_mean_free_path_along_worst_axis_1e-16_ohm_m2": 17.9}, "ground_state": {"method": "r²SCAN", "program": "dft", "energy_above_hull_meV_per_atom": 0, "magnetic_order": "none"}, "notes_on_the_results": {"notes": ["The plasma frequency is 4.43 eV along b, 3.74 along a and 3.59 along c, with a root mean square of 3.93. On their own k-mesh, these sums have 0.48 states per eV and atom at the Fermi level.", "The resistivity times λ is 12.6 × 10⁻¹⁶ Ω m² along b, 15.3 along a and 17.9 along c, with a harmonic mean of 15.0."]}, "run_times": {"this_property": ["r²SCAN single point with band energies, 5 runs (12 atoms, 243 k-points): from 9 s (bands at 93 k-points) to 23 s (bands at 320 k-points) on 16 vCPUs (AMD EPYC), summing to 87 s.", "BoltzTraP2, band interpolation and Boltzmann transport, 3 runs (12 atoms, 6 bands): from 4 s (93 irreducible k-points) to 6 s (484 irreducible k-points) on 4 vCPUs (AMD EPYC), summing to 15 s.", "Together these used 24 vCPU-minutes."]}}